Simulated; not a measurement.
{"formula": "TaNbP", "space_group": "Pnma", "property": "orbital make-up of the electronic states", "method": {"name": "r²SCAN, with Löwdin's projections of the states", "program": "our DFT code", "known_error": "In our tests on 61 crystals, our DFT code and VASP agreed within 0.05 eV on a centre and 1 point on a share nine times in ten, but another choice of orbitals often changes a share by 10 to 60% of itself, and typically moves a centre by 0.1 eV, or by 0.3 for an early metal's d and 0.7 for a metal's p."}, "notes": ["Our DFT code projects the states on free atoms' orbitals, made orthogonal by Löwdin's method, and our own script averages over energy, so counts and shares are approximate.", "A shell's centre is the mean energy of the middle 80% of its filled states, over all its element's atoms, and its marks are the means around their 10% and 90% points. Its count includes its share of the bonds, so a formally empty shell has one too.", "Energies are from the Fermi level, and states are counted down to −17 eV. A shell may have gaps between its marks, so its centre is a mean and needn't be a level. Weight in a distant band can pull a mark far out, and the centre too.", "Densities of states are of both spins, and are converged to about 5%, except beside narrow peaks and in dips. Those at the Fermi level are averaged over about 0.1 eV, so beside a steep edge they take in its tail.", "The rest of the states lies in shells that aren't named, such as most elements' outer s, or in no orbital, as between the atoms. Most metals' empty p shells aren't projected on, so their neighbours' counts and shares take in part of that weight.", "These states are calculated without spin–orbit coupling, which would split Ta 5d."], "values": {"filled_shells": {"Ta 5d": {"electrons_per_atom": 4.2, "centre_eV": -3.22, "lower_mark_eV": -7.5, "upper_mark_eV": -1.0}, "Nb 4d": {"electrons_per_atom": 4.4, "centre_eV": -2.96, "lower_mark_eV": -7.1, "upper_mark_eV": -0.6}, "P 3p": {"electrons_per_atom": 3.5, "centre_eV": -5.47, "lower_mark_eV": -7.2, "upper_mark_eV": -3.1}}, "states_at_the_fermi_level_per_eV_per_atom": 0.5, "mean_states_per_eV_per_atom_in_ranges_from_the_fermi_level": {"−1.5 to 0 eV": 0.37, "−0.3 to 0 eV": 0.47, "0 to 0.3 eV": 0.58, "0 to 1.5 eV": 0.68}, "shares_at_the_fermi_level_percent": {"Nb 4d": 50, "Ta 5d": 36, "P 3p": 6, "the rest": 8}, "states_at_the_fermi_level_per_eV_per_atom_of_its_element": {"Ta 5d": 0.54, "Nb 4d": 0.75, "P 3p": 0.089}}, "structure": {"cell": {"a": 6.667, "b": 3.443, "c": 8.25}, "sites": [["Ta", "4c", 0.1505, 0.25, 0.0573], ["Nb", "4c", 0.0228, 0.25, 0.6712], ["P", "4c", 0.2695, 0.25, 0.349]], "relaxed_in": "r²SCAN", "starting_structure": "a guess, made by putting other elements into another crystal's structure, and relaxing or resizing it with learned potentials"}, "ground_state": {"method": "r²SCAN", "program": "our DFT code", "energy_above_hull_meV_per_atom": 57, "magnetic_order": "none"}, "notes_on_the_results": {"notes": ["Within 1.5 eV of the Fermi level the density of states, per eV and atom and averaged over about 0.1 eV, is highest (0.85) at +0.80 eV. Within 1.5 eV of the Fermi level it is lowest (0.23) at −1.25 eV."]}, "run_times": {"this_property": ["Our DFT code, r²SCAN single point with density of states (12 atoms, 300 k-points, 1,520-point k-mesh for the density of states): 33 s on 16 vCPUs (AMD EPYC)."]}}